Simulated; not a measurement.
{"reaction": "IrH(PF3)3 + H2 → IrH3(PF3)3", "what": "Oxidative addition in the gas: the metal inserts into the H–H bond of H2.", "about": "One reaction of two uncharged molecules in the gas. The first is a precursor for atomic layer or chemical vapour deposition, a fragment of one or the product of its earlier exchanges, and the other a co-reactant, etchant, by-product or radical that it may meet. Such reactions run where doses overlap, and are only analogues of those on a surface. The reaction was listed by rule, so the same pair may react faster in another way, and its molecules may never have been made. Each is taken as a monomer, though some, such as BH3 and many of Al's, dimerise. Formulas show which atoms are joined, and no multiple bonds.", "method": {"program": "PySCF 2.15.1, in Gaussian basis sets with density fitting. Elements beyond Kr have scalar-relativistic core potentials, and lighter ones no relativity.", "search": "The learned potential OrbMol-v2 searched each molecule's shapes, conformers and spins. It sought the path from random guesses with the bonds half made, and by drawing the free molecules together, and followed each saddle down on both sides. Isomers of one complex are taken to interconvert freely.", "structures": "The lowest few forms of each molecule and the lowest path's saddles were relaxed in ωB97X-D3(BJ), in def2-TZVP with def2-SVP on C and H. So were that path's intermediates, and the reactants' complex and the deepest one where the potential binds them by over 34 kJ/mol, in one whole spin. That functional also gave the harmonic vibrations (by finite differences), the dipoles, the Mayer bond orders and the Hirshfeld charges, whose free atoms are spherical, spin-restricted Hartree–Fock ones.", "energies": "Single points on those structures in def2-TZVPD, with no counterpoise correction. ωB97M-V is the main method, and each molecule has the spin that is lowest in it. Open shells are unrestricted, and so is a singlet saddle, pair's complex or molecule with a partly filled d shell, where ωB97X-D3(BJ) finds that lower. Those states were tested for stability only in that functional, from which the others start. The d⁰ molecules of Cr, Ru and Os were tested too, unless a doubt says otherwise, but are taken as open shells only where all four functionals prefer that by 8 kJ/mol or more, since exact exchange favours it. Other singlet molecules are restricted and untested. r²SCAN has no exact exchange, and usually puts barriers too low. Spin–orbit coupling is left out, but for the levels of free O, OH and halogen atoms, which are from separate first-order PBE0 runs in our DFT code.", "thermal_terms": "Ideal gases at 1 bar, of rigid rotors with unscaled harmonic vibrations, each in one conformer. The entropy of modes under about 100 cm⁻¹ is damped by Grimme's formula. All the methods share these terms."}, "known_errors": ["Against measurements on small molecules, ωB97M-V missed three of our five marks. Its reaction enthalpies are off by 7 kJ/mol on average (8%) in 27 cases with no transition metal, which passed, and by 20 (24%) in 14 with one, which missed. Its 16 rates of abstraction are off threefold on average, which passed. Its 12 other rates are off twentyfold, and their changes between like cases by 106%, which missed. The worst are its only two of transition metals: Ti(NMe2)4 with NH3 is ten million times too slow, for no known reason, and Fe(CO)4 with H2, which changes spin, 20,000 times too fast. Its 20 activation energies are off by 7 kJ/mol (42%), which missed. In that order CCSD(T), which lacks that Ti case, is off by 6%, 16%, elevenfold, eightfold and 21%. Four more cases have no calculated rate. Nearly all the rates are of silanes and germanes, and none is of Mo, W, Ru, Rh or Ir, nor of an exchange between centres, a silylation, an addition to an oxo or a transfer of O.", "In 47 random cases with a rate, most of them small, a separate search from other random starts gave one over ten times higher in 1 (2%), by 300,000 times, and over ten times lower in 2.", "DFT refines only the potential's lowest saddle for a stage, unless that fails. "], "molecules": {"IrH(PF3)3": {"spin": "singlet", "charges_e": ["Ir -0.23"], "dipole_D": 0.33, "symmetry_number": 1}, "H2": {"spin": "singlet", "reacting_bonds": ["H–H 0.76 Å, order 1.00"], "dipole_D": 0.0, "symmetry_number": 2}, "IrH3(PF3)3": {"spin": "singlet", "reacting_bonds": ["Ir–H 1.62 Å, order 0.77"], "charges_e": ["Ir -0.18"], "dipole_D": 1.16, "symmetry_number": 3}}, "the_parted_bond_in_the_product": "H–H 2.13 Å, order 0.04", "reaction_enthalpy_at_298_K_kJ_mol": {"ωB97M-V": -126.9, "PW6B95-D3(BJ)": -104.2, "PBE0-D3(BJ)": -124.1, "r²SCAN-D4": -123.0, "range": "22.7 kJ/mol, 19% of their mean size", "signs": "agree"}, "of_which_zero_point_kJ_mol": 19.5, "reaction_entropy_at_298_K_J_mol_K": -134.6, "ωB97M-V_reaction_free_energy_at_1_bar_kJ_mol": {"100 °C": -76.7, "200 °C": -62.9, "300 °C": -49.0, "400 °C": -35.0}, "paths": [{"whole_spin": "singlet", "tries": 128, "path": "The lowest found, which DFT didn't confirm whole, so it has no rate. A lower one may exist.", "stages": [{"no_saddle_in_DFT": "The potential has one between the reactants' complex and an intermediate with both the old and the new bonds. DFT converged one from it, but its descents didn't reach those minima.", "electronic_energy_of_the_potentials_saddle_over_the_free_reactants_kJ_mol": {"ωB97M-V": -5.9, "PW6B95-D3(BJ)": -2.4, "PBE0-D3(BJ)": -7.0, "r²SCAN-D4": -7.3, "range": "4.9 kJ/mol, of values near zero", "signs": "agree"}}, {"no_saddle_in_DFT": "The potential has one between an intermediate with both the old and the new bonds and the product. DFT converged no saddle from it.", "electronic_energy_of_the_potentials_saddle_over_the_free_reactants_kJ_mol": {"ωB97M-V": -72.9, "PW6B95-D3(BJ)": -49.7, "PBE0-D3(BJ)": -69.9, "r²SCAN-D4": -66.5, "range": "23.2 kJ/mol, 36% of their mean size", "signs": "agree"}}]}], "run_times": ["search over shapes, conformers and spins, with the learned potential OrbMol-v2, 3 runs (2 to 16 atoms): 12 to 52 s each on 4 vCPUs (AMD EPYC, Intel Xeon).", "ωB97X-D3(BJ) relaxations and vibrations, and single points in four functionals, in PySCF, 2 runs (14 to 16 atoms): 2,361 to 3,146 s each on 32 vCPUs (AMD EPYC, Intel Xeon).", "ωB97X-D3(BJ) relaxations and vibrations, and single points in four functionals, in PySCF (2 atoms): 8 s on 4 vCPUs (AMD EPYC).", "search for a reaction's path, with the learned potential OrbMol-v2, 2 runs (16 atoms): 288 to 423 s each on 16 vCPUs (AMD EPYC).", "ωB97X-D3(BJ) saddle search and vibrations, and single points in four functionals, in PySCF, 2 runs (16 atoms): 10,772 to 15,208 s each on 32 vCPUs (AMD EPYC).", "ωB97X-D3(BJ) relaxation of a complex, its vibrations, and single points in four functionals, in PySCF (16 atoms): 2,887 s on 32 vCPUs (AMD EPYC)."]}